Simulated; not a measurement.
{"series": "Re clusters on Si(111), with one H on each top Si atom", "what_changes": "the number of atoms", "about": "These values are gathered from the members' own records, and the series may have further members that aren't given here. A pair of members is compared in the methods that have both. The methods disagree on it if two put it in opposite orders, each by more than any stated margin, and it's otherwise too close to tell if one is within that margin. Signs are counted likewise. A percentage is null where the mean size is within the margin. Agreement between methods doesn't show that they're right.", "quantities": [{"quantity": "energy per atom over the bulk metal, in eV", "methods_and_checks": ["Slab DFT in our DFT code, on the lowest flat and heaped clusters that a search with learned potentials and DFT found. Each semilocal method relaxed those, and any hybrid's or VASP's values are single points. A positive binding is a gain. One that breaks or much stretches a bond of the slab counts as reacted, and is used only where no other was found, or where most clusters react. A cluster is heaped if an atom sits on top of others, or stands over 1.2 Å above one and clearly further from the slab, so an upright one counts. Any other is called flat, and can be tilted, puckered or even three-dimensional. Either may be a saddle. This method missed our own marks against measurements. In r²SCAN+rVV10, dimers' binding on metals had a median error of 47% (0.09 eV; always guessing the measured median gives 34%), too strong in 6 of 14, with the right sign in 10 of 11 changes over 0.1 eV. Lone atoms' binding, nearly all on metals, had a median error of 26% (0.53 eV; always guessing the measured median gives 15%), too strong in 21 of 26, with the right sign in 48 of 62 changes over 0.1 eV. Whether the flat cluster of six is the lower gave the observed wetting in 50 of 59 pairs, and wrongly said 'wets' in 9 and 'does not wet' in 0, while guessing that metals alone are wetted gets 50. No nitride, silica or passivated face was among these. The search can miss a form's lowest cluster, and the slab, its mesh or a sheet's cell can be too small. A search of twice the effort from another seed, on 25 random pairs whose surface mostly stays intact, ended over 0.1 eV lower for 8 of 129 structures and as much higher for 1 (by at most 1.2 eV, or 11% of that one's binding against free atoms). It found 6 forms that the first hadn't, and missed 3. With a denser mesh (and a metal one layer thicker) or a wider sheet, the binding per atom of 12 clusters of four against free atoms moved by at most 0.09 eV (2%). Heaped less flat moved by at most 0.11 eV (10% of its mean size), but for one case whose new search missed the lowest heap, by 2.0 eV."], "members": [{"member": "2 atoms", "note": "The cluster that the energies use lies wholly beneath the slab's top layer, so they say nothing of how the metal binds to this surface or wets it. In PBEsol and rev-vdW-DF2 a structure is from another search. The surface reacts, and a lower structure may well have been missed.", "r²SCAN+rVV10": 2.95, "PBEsol": 2.43, "rev-vdW-DF2": 2.96}, {"member": "3 atoms", "note": "The cluster that the energies use lies wholly beneath the slab's top layer, so they say nothing of how the metal binds to this surface or wets it. In PBEsol and rev-vdW-DF2 a structure is from another search. The surface reacts, and a lower structure may well have been missed.", "r²SCAN+rVV10": 2.37, "PBEsol": 1.9, "rev-vdW-DF2": 2.42}], "agreement": {"margin": 0.04, "all methods": {"on_each_member's_sign": {"agree": 2, "disagree": 0}, "on_each_pair's_order": {"agree": 1, "disagree": 0}}, "PBEsol against r²SCAN+rVV10": {"on_each_member's_sign": {"agree": 2, "disagree": 0}, "on_each_pair's_order": {"agree": 1, "disagree": 0}, "mean_difference": -0.495, "mean_absolute_difference_as_percent_of_the_mean_size": 18.6, "mean_absolute_difference_in_changes_between_members_as_percent_of_their_mean_size": 8.6}, "rev-vdW-DF2 against r²SCAN+rVV10": {"on_each_member's_sign": {"agree": 2, "disagree": 0}, "on_each_pair's_order": {"agree": 1, "disagree": 0}, "mean_difference": 0.03, "mean_absolute_difference_as_percent_of_the_mean_size": 1.1, "mean_absolute_difference_in_changes_between_members_as_percent_of_their_mean_size": 6.9}}}]}